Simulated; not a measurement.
{"material": "P4/nbm BaAl₂Te₄(100) on P4/nmm NaMgAs(001)", "family": "junctions of semiconductors and insulators", "design": {"substrate": "NaMgAs", "film": "BaAl2Te4", "fit": 1}, "method": "One abrupt interface between two stoichiometric slabs in vacuum, at 0 K, with the film strained to the substrate. Indices are on the axes of each space group's standard setting. Each crystal was relaxed beforehand in r²SCAN+rVV10 in VASP. The learned potential PET-MAD ranked its faces and endings, and with D3 chose the arrangement, and but for magnetic metals and some other magnets set the film's thinning and inner displacements and each slab's far face, which DFT holds as they are. r²SCAN+rVV10 in our DFT code (PAW, 480 eV, dipole correction) relaxed up to 6 Å on each side of the interface, and the same atoms of each slab alone, for up to three pairs of endings. The values are those of the pair with the highest work of separation less the cost of its two cuts, which is the potential's less what the bare slabs gain in DFT. Band edges are those of the unstrained bulk crystals in HSE06, plus any spin–orbit shift from r²SCAN in VASP, lined up by the atoms' potentials in each slab's middle, and followed to the interface along any field there.", "check_against_measurements": {"summary": "The valence offsets were compared with published measurements on 103 pairs, whatever face was measured, and the conduction offsets on 40, many of them derived from measured gaps. They were 0.91 and 0.93 eV off (root mean square). Half of the valence offsets were within 0.38 eV, but 19 missed by over 1 eV, and the worst by 3.9 eV. Sorted afterwards, those with a face that is said to be made neutral by a partly filled plane, or with a warning of a field, did no better than predicting no change, and those with a gap of over 6 eV were about 1.2 eV off. The work and the dipole are unchecked. About a fifth of the library was added after this comparison: most of its magnets, ordered alloys and semimetals, every crystal of over 24 atoms, and those with Pr, Nd or a noble gas.", "properties": {"valence offset": {"bar": "missed, with a mean error in a change of 0.92 eV, against a bar of 0.35 and 1.76 for predicting no change", "least_change_taken_as_resolved": "0.95 eV"}, "conduction offset": {"bar": "missed, with a mean error in a change of 0.70 eV, against a bar of 0.35 and 1.42 for predicting no change", "least_change_taken_as_resolved": "0.95 eV"}}}, "warnings": ["Nothing tests how far the two crystals would react in time, or whether this interface could be grown. Other faces, endings or oxygen contents can give very different values."], "caution": "Some of these results are doubtful; see the notes after them.", "substrate": {"formula": "NaMgAs", "space_group": "P4/nmm", "lattice_lengths_A": [4.365, 4.365, 7.084], "face": "(001)", "cells_in_the_ending": 1, "outer_planes_before_relaxing": "Na, As at 1.0 Å, Mg₂ at 2.6 Å", "on_the_relaxed_bare_face": "each element's outermost atom lies at a depth of 0.0 Å for Na, 0.9 Å for As and 2.5 Å for Mg", "hse06_gap_eV": 1.76, "r2scan_rvv10_gap_without_spin_orbit_coupling_eV": 1.73, "spin_orbit_coupling_included": true, "bare_ionisation_energy_eV": 3.2, "bare_electron_affinity_eV": 1.44}, "film": {"formula": "BaAl2Te4", "space_group": "P4/nbm", "lattice_lengths_A": [8.543, 8.543, 6.718], "face": "(100)", "cells_in_the_ending": 1, "outer_planes_before_relaxing": "Te₂, BaAl₂ at 1.4 Å, Te₂ at 2.9 Å", "on_the_relaxed_bare_face": "each element's outermost atom lies at a depth of 0.0 Å for Te, 1.4 Å for Al and 1.6 Å for Ba", "note": "The lattice lengths are the unstrained crystal's, and the bare levels the strained film's.", "hse06_gap_eV": 2.01, "r2scan_rvv10_gap_without_spin_orbit_coupling_eV": 1.94, "spin_orbit_coupling_included": true, "bare_ionisation_energy_eV": 5.71, "bare_electron_affinity_eV": 3.7}, "fit": "2 cells of BaAl₂Te₄(100) on 6 of NaMgAs(001), with [010] along [100], in 114.3 Å² and 178 atoms; the film is strained by +2.2% and −2.5% in the plane and +0.3% along its normal", "values": {"valence_offset_eV": -2.0, "conduction_offset_eV": -1.74, "work_of_separation_J_per_m2": 0.19, "shortest_distance_across_A": 3.12, "interface_dipole_eV": 0.51, "alignment": "staggered (type II), with the lower conduction edge in BaAl₂Te₄ and the higher valence edge in NaMgAs"}, "standard_errors": {"valence_offset_eV": 0.2, "conduction_offset_eV": 0.2, "interface_dipole_eV": 0.2}, "definitions": {"valence_offset_eV": "The film's valence edge less the substrate's.", "conduction_offset_eV": "The film's conduction edge less the substrate's.", "work_of_separation_J_per_m2": "The energy to part the interface into two relaxed slabs, with the film still strained.", "shortest_distance_across_A": "The shortest distance between an atom of the substrate and one of the film.", "interface_dipole_eV": "How far joining raises the film's levels against the substrate's, from where a common vacuum level puts them.", "standard_errors": "Rough allowances for tied endings, a field in a slab, charge in r²SCAN's bands or a semimetal's gap on the k-mesh. They aren't statistical, and leave out the method's own error."}, "search": ["the learned potential PET-MAD, with D3's dispersion, relaxed 32 placings, and has a work of separation of 0.30 J/m² for this one", "NaMgAs ends, before relaxing and in one cell of its face, in Na, As at 1.0 Å, Mg₂ at 2.6 Å", "BaAl₂Te₄ ends, before relaxing and in one cell of its face, in Te₂, BaAl₂ at 1.4 Å, Te₂ at 2.9 Å"], "other_endings": [], "bonding": "shortest distance across 3.12 Å (Te–Na, the film's atom first); contacts within 1.17 times their covalent radii and 0.7 Å of both atoms' shortest: Te–Na 3.5 per nm² at 3.12–3.55 Å", "structure": {"cell_A": [[8.731, 0.0, 0.0], [0.0, 13.096, 0.0], [0.0, 0.0, 56.0]], "symbols": "Na As Mg Mg As Na Na As Mg Mg As Na Na As Mg Mg As Na Na As Mg Mg As Na Na As Mg Mg As Na Na As Mg Mg As Na Na As Mg Mg As Na Na As Mg Mg As Na Na As Mg Mg As Na Na As Mg Mg As Na Na As Mg Mg As Na Na As Mg Mg As Na Na As Mg Mg As Na Na As Mg Mg As Na Na As Mg Mg As Na Na As Mg Mg As Na Na As Mg Mg As Na Na As Mg Mg As Na Te Te Ba Al Al Te Te Te Te Ba Al Al Te Te Te Te Ba Al Al Te Te Te Te Ba Al Al Te Te Te Te Ba Al Al Te Te Te Te Ba Al Al Te Te Te Te Ba Al Al Te Te Te Te Ba Al Al Te Te Te Te Ba Al Al Te Te Te Te Ba Al Al Te Te", "substrate_atoms": 108, "positions_from_the_learned_potential_A": [[8.72, 2.19, 6.96], [2.17, 0.0, 7.88], [8.72, 13.1, 9.44], [2.17, 2.18, 9.44], [8.72, 2.18, 10.97], [2.18, 0.0, 11.98], [0.0, 2.18, 13.89], [2.18, 0.0, 14.94], [0.0, 0.0, 16.48], [2.18, 2.18, 16.48], [0.0, 2.18, 18.02], [2.18, 0.0, 19.07], [0.0, 2.18, 20.98], [2.19, 0.01, 21.96], [8.72, 0.01, 23.44], [2.19, 2.2, 23.52], [8.71, 2.17, 24.98], [2.07, 13.06, 26.06], [8.72, 6.55, 6.96], [2.17, 4.37, 7.88], [8.72, 4.36, 9.44], [2.17, 6.55, 9.44], [8.72, 6.55, 10.97], [2.18, 4.37, 11.98], [0.0, 6.55, 13.89], [2.18, 4.37, 14.94], [0.0, 4.37, 16.48], [2.18, 6.55, 16.48], [0.0, 6.55, 18.02], [2.18, 4.37, 19.07], [0.0, 6.55, 20.98], [2.2, 4.39, 21.97], [0.01, 4.38, 23.49], [2.2, 6.56, 23.55], [8.72, 6.56, 25.06], [2.11, 4.4, 26.26], [8.72, 10.92, 6.96], [2.17, 8.73, 7.88], [8.72, 8.73, 9.44], [2.17, 10.91, 9.44], [8.72, 10.92, 10.97], [2.18, 8.73, 11.98], [0.0, 10.91, 13.89], [2.18, 8.73, 14.94], [0.0, 8.73, 16.48], [2.18, 10.91, 16.48], [0.0, 10.91, 18.02], [2.18, 8.73, 19.07], [0.0, 10.91, 20.98], [2.19, 8.73, 21.98], [0.0, 8.74, 23.5], [2.18, 10.91, 23.52], [8.7, 10.94, 24.99], [2.12, 8.72, 26.27], [4.36, 2.19, 6.96], [6.54, 0.0, 7.88], [4.35, 13.1, 9.44], [6.54, 2.18, 9.44], [4.36, 2.18, 10.97], [6.55, 0.0, 11.98], [4.37, 2.18, 13.89], [6.55, 0.0, 14.94], [4.37, 0.0, 16.48], [6.55, 2.18, 16.48], [4.37, 2.18, 18.02], [6.55, 0.0, 19.07], [4.37, 2.18, 20.98], [6.51, 0.0, 21.94], [4.35, 0.01, 23.51], [6.53, 2.19, 23.46], [4.38, 2.19, 25.04], [6.51, 0.05, 25.94], [4.36, 6.55, 6.96], [6.54, 4.37, 7.88], [4.35, 4.36, 9.44], [6.54, 6.55, 9.44], [4.36, 6.55, 10.97], [6.55, 4.37, 11.98], [4.37, 6.55, 13.89], [6.55, 4.37, 14.94], [4.37, 4.37, 16.48], [6.55, 6.55, 16.48], [4.37, 6.55, 18.02], [6.55, 4.37, 19.07], [4.37, 6.55, 20.98], [6.55, 4.39, 21.95], [4.37, 4.38, 23.53], [6.55, 6.56, 23.5], [4.4, 6.55, 25.05], [6.67, 4.3, 25.99], [4.36, 10.92, 6.96], [6.54, 8.73, 7.88], [4.35, 8.73, 9.44], [6.54, 10.91, 9.44], [4.36, 10.92, 10.97], [6.55, 8.73, 11.98], [4.37, 10.91, 13.89], [6.55, 8.73, 14.94], [4.37, 8.73, 16.48], [6.55, 10.91, 16.48], [4.37, 10.91, 18.02], [6.55, 8.73, 19.07], [4.37, 10.91, 20.98], [6.55, 8.73, 21.96], [4.37, 8.73, 23.54], [6.53, 10.92, 23.48], [4.37, 10.93, 25.06], [6.64, 8.74, 26.06], [3.17, 9.98, 49.03], [0.13, 6.69, 49.04], [6.02, 5.06, 47.41], [1.65, 5.06, 47.67], [1.65, 8.34, 47.65], [3.1, 6.7, 46.18], [0.2, 9.97, 46.18], [4.54, 9.96, 44.72], [7.49, 6.72, 44.71], [1.65, 5.06, 43.29], [6.02, 5.06, 43.29], [6.01, 8.34, 43.28], [4.56, 6.71, 41.84], [7.47, 9.97, 41.84], [3.11, 9.97, 40.44], [0.19, 6.7, 40.44], [6.01, 5.06, 39.0], [1.65, 5.06, 39.0], [1.65, 8.34, 39.0], [3.11, 6.71, 37.56], [0.18, 9.96, 37.56], [4.55, 9.96, 36.16], [7.48, 6.72, 36.16], [1.65, 5.06, 34.72], [6.02, 5.06, 34.72], [6.01, 8.34, 34.71], [4.54, 6.72, 33.27], [7.5, 9.96, 33.27], [3.09, 9.97, 31.79], [0.19, 6.71, 31.83], [6.01, 5.08, 30.63], [1.63, 5.09, 30.33], [1.65, 8.32, 30.36], [3.18, 6.71, 28.92], [0.19, 9.94, 28.87], [3.17, 3.43, 49.03], [0.13, 0.15, 49.04], [6.02, 11.61, 47.41], [1.65, 11.61, 47.67], [1.65, 1.79, 47.65], [3.1, 0.16, 46.18], [0.2, 3.42, 46.18], [4.54, 3.41, 44.72], [7.49, 0.17, 44.71], [1.65, 11.61, 43.29], [6.02, 11.61, 43.29], [6.01, 1.79, 43.28], [4.56, 0.16, 41.84], [7.47, 3.42, 41.84], [3.11, 3.42, 40.44], [0.19, 0.15, 40.44], [6.01, 11.61, 39.0], [1.65, 11.61, 39.0], [1.65, 1.79, 39.0], [3.11, 0.16, 37.56], [0.18, 3.41, 37.56], [4.55, 3.41, 36.16], [7.48, 0.17, 36.16], [1.65, 11.61, 34.72], [6.02, 11.61, 34.72], [6.01, 1.79, 34.71], [4.55, 0.17, 33.26], [7.49, 3.41, 33.26], [3.09, 3.43, 31.77], [0.2, 0.15, 31.72], [6.02, 11.57, 30.63], [1.68, 11.6, 30.28], [1.65, 1.81, 30.29], [3.23, 0.16, 28.94], [0.17, 3.48, 28.85]], "relaxed_positions_A": [[8.72, 2.19, 6.96], [2.17, 0.0, 7.88], [8.72, 13.1, 9.44], [2.17, 2.18, 9.44], [8.72, 2.18, 10.97], [2.18, 0.0, 11.98], [0.0, 2.18, 13.89], [2.18, 0.0, 14.94], [0.0, 0.0, 16.48], [2.18, 2.18, 16.48], [0.0, 2.18, 18.02], [2.18, 0.0, 19.07], [0.0, 2.18, 20.98], [2.2, -0.0, 22.02], [8.72, -0.0, 23.5], [2.19, 2.19, 23.57], [8.71, 2.16, 25.08], [2.07, 13.09, 26.07], [8.72, 6.55, 6.96], [2.17, 4.37, 7.88], [8.72, 4.36, 9.44], [2.17, 6.55, 9.44], [8.72, 6.55, 10.97], [2.18, 4.37, 11.98], [0.0, 6.55, 13.89], [2.18, 4.37, 14.94], [0.0, 4.37, 16.48], [2.18, 6.55, 16.48], [0.0, 6.55, 18.02], [2.18, 4.37, 19.07], [0.0, 6.55, 20.98], [2.2, 4.38, 22.03], [0.01, 4.37, 23.55], [2.2, 6.55, 23.61], [8.72, 6.55, 25.15], [2.13, 4.39, 26.21], [8.72, 10.92, 6.96], [2.17, 8.73, 7.88], [8.72, 8.73, 9.44], [2.17, 10.91, 9.44], [8.72, 10.92, 10.97], [2.18, 8.73, 11.98], [0.0, 10.91, 13.89], [2.18, 8.73, 14.94], [0.0, 8.73, 16.48], [2.18, 10.91, 16.48], [0.0, 10.91, 18.02], [2.18, 8.73, 19.07], [0.0, 10.91, 20.98], [2.2, 8.73, 22.05], [0.0, 8.73, 23.57], [2.19, 10.91, 23.59], [8.71, 10.94, 25.1], [2.12, 8.72, 26.23], [4.36, 2.19, 6.96], [6.54, 0.0, 7.88], [4.35, 13.1, 9.44], [6.54, 2.18, 9.44], [4.36, 2.18, 10.97], [6.55, 0.0, 11.98], [4.37, 2.18, 13.89], [6.55, 0.0, 14.94], [4.37, 0.0, 16.48], [6.55, 2.18, 16.48], [4.37, 2.18, 18.02], [6.55, 0.0, 19.07], [4.37, 2.18, 20.98], [6.51, -0.01, 22.0], [4.36, 0.0, 23.59], [6.54, 2.19, 23.51], [4.38, 2.2, 25.14], [6.55, 0.06, 25.99], [4.36, 6.55, 6.96], [6.54, 4.37, 7.88], [4.35, 4.36, 9.44], [6.54, 6.55, 9.44], [4.36, 6.55, 10.97], [6.55, 4.37, 11.98], [4.37, 6.55, 13.89], [6.55, 4.37, 14.94], [4.37, 4.37, 16.48], [6.55, 6.55, 16.48], [4.37, 6.55, 18.02], [6.55, 4.37, 19.07], [4.37, 6.55, 20.98], [6.56, 4.38, 22.01], [4.37, 4.37, 23.58], [6.56, 6.55, 23.55], [4.41, 6.54, 25.15], [6.62, 4.31, 26.0], [4.36, 10.92, 6.96], [6.54, 8.73, 7.88], [4.35, 8.73, 9.44], [6.54, 10.91, 9.44], [4.36, 10.92, 10.97], [6.55, 8.73, 11.98], [4.37, 10.91, 13.89], [6.55, 8.73, 14.94], [4.37, 8.73, 16.48], [6.55, 10.91, 16.48], [4.37, 10.91, 18.02], [6.55, 8.73, 19.07], [4.37, 10.91, 20.98], [6.55, 8.73, 22.02], [4.38, 8.73, 23.6], [6.54, 10.91, 23.55], [4.38, 10.91, 25.18], [6.6, 8.73, 26.08], [3.17, 9.98, 49.0], [0.13, 6.7, 49.01], [6.01, 5.06, 47.38], [1.65, 5.07, 47.64], [1.64, 8.34, 47.62], [3.1, 6.71, 46.14], [0.2, 9.97, 46.15], [4.54, 9.96, 44.68], [7.49, 6.72, 44.68], [1.64, 5.06, 43.26], [6.01, 5.07, 43.26], [6.01, 8.34, 43.25], [4.55, 6.71, 41.81], [7.47, 9.97, 41.81], [3.1, 9.97, 40.41], [0.19, 6.7, 40.41], [6.01, 5.07, 38.97], [1.65, 5.06, 38.96], [1.64, 8.34, 38.97], [3.11, 6.71, 37.53], [0.18, 9.96, 37.53], [4.55, 9.96, 36.13], [7.48, 6.72, 36.13], [1.64, 5.06, 34.69], [6.01, 5.07, 34.69], [6.01, 8.34, 34.68], [4.54, 6.71, 33.25], [7.49, 9.96, 33.26], [3.11, 9.99, 31.84], [0.16, 6.71, 31.87], [6.01, 5.08, 30.5], [1.64, 5.11, 30.37], [1.64, 8.32, 30.42], [3.16, 6.73, 28.97], [0.2, 9.92, 28.91], [3.17, 3.43, 49.0], [0.13, 0.15, 49.01], [6.01, 11.61, 47.38], [1.65, 11.61, 47.64], [1.64, 1.79, 47.62], [3.1, 0.16, 46.14], [0.2, 3.43, 46.15], [4.54, 3.41, 44.68], [7.49, 0.17, 44.68], [1.64, 11.61, 43.26], [6.01, 11.61, 43.26], [6.01, 1.79, 43.25], [4.55, 0.16, 41.81], [7.47, 3.42, 41.81], [3.1, 3.42, 40.41], [0.19, 0.16, 40.41], [6.01, 11.61, 38.97], [1.65, 11.61, 38.96], [1.64, 1.79, 38.97], [3.11, 0.17, 37.53], [0.18, 3.41, 37.53], [4.55, 3.42, 36.13], [7.48, 0.17, 36.13], [1.64, 11.61, 34.69], [6.01, 11.61, 34.69], [6.01, 1.79, 34.68], [4.55, 0.16, 33.24], [7.48, 3.41, 33.25], [3.1, 3.44, 31.81], [0.17, 0.15, 31.76], [6.01, 11.55, 30.48], [1.66, 11.6, 30.31], [1.64, 1.82, 30.33], [3.19, 0.17, 28.98], [0.2, 3.49, 28.89]], "largest_force_eV_per_A": 0.019}, "notes_on_the_results": {"warnings": ["In r²SCAN's narrower gaps the two crystals' bands overlap, so charge that passes between them may make the offsets too small."]}, "run_times": ["structure search with the learned potential PET-MAD and D3 (178 atoms): 128 s on 16 vCPUs (Intel Xeon).", "r²SCAN+rVV10 potentials and edges of a bulk crystal in our DFT code, 2 runs (6 to 14 atoms): 4 to 7 s each on 16 vCPUs (AMD EPYC).", "HSE06 band edges of a bulk crystal in our DFT code, 2 runs (6 to 14 atoms): 12 to 13 s each on 16 vCPUs (AMD EPYC, Intel Xeon).", "r²SCAN+rVV10 relaxation of a slab in our DFT code, 3 runs (70 to 178 atoms): 111 to 941 s each on 16 vCPUs (Intel Xeon).", "r²SCAN+rVV10 single point of a slab in our DFT code, 3 runs (70 to 178 atoms): 109 to 974 s each on 16 vCPUs (Intel Xeon)."]}